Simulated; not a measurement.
{"property": "segregation of a dopant, solute or vacancy to a planar fault", "host": "ZnSe", "host_structure": "zinc-blende", "fault": "coherent twin boundary on (1 1 1)", "guest": "Sb on a site of Se, at a charge of −1", "series": ["Guests on sites of Se at the coherent twin boundary on (1 1 1) in zinc-blende ZnSe"], "definition": "A segregation energy is that of the cell with the guest at a site, less that with it at the reference, 7.8 Å from the fault's middle. A negative one means that the fault binds the guest. The twin is a rotated one, which keeps the crystal's polarity. The cell has a uniform background of opposite charge, and no free carriers. The record is for this charge alone, which needn't be the stable one. The fault is polar: in r²SCAN an electron's potential energy steps by +0.006 eV across it, as the height rises towards the cation face. So a negative guest lies 0.006 eV higher anywhere above the fault, until free carriers screen the step. Its energies are shifted to count from the crystal on the other side, with the repeated cell's own field taken out. Every method takes r²SCAN's step, so they agree more than they otherwise would.", "method": "r²SCAN, with plane waves and PAW, in a fixed periodic cell of 240 sites, in which the faults lie 16 Å apart and the guest 13.9 Å from its images. The learned potential PET-MAD, which knows no charge, relaxed 20 starts, with the guest or its neighbours pushed off each site. r²SCAN relaxed every atom, from each ideal site, shaken and without symmetry. The plane waves faded out smoothly about a cutoff of 450 eV, with Gaussian smearing of 0.01 eV, and energies are taken to zero width. The k-mesh was 2×2×1, shifted off Γ. The DFT code's search for lower electronic states ran on each final structure, and included magnetic ones. HSE06 and PBEsol repeated the main sites as single points on r²SCAN's structures, at 300 and 300 eV. The structures were scaled by 0.994 for PBEsol, which brings the pure host to that functional's own volume. There is no spin–orbit coupling, and no vibration or temperature. Neighbours are listed out to 2.99 Å, or to 1.22 times the nearest one's distance if that is more.", "known_errors": "No segregation energy has been checked against a measurement. Wider or longer cells moved ten guests' energies by 0.003 eV (3%) on average, and at most by 0.019. A search with about three times the starts, and harder shakes, changed one of 32 cases drawn at random by over 0.01 eV: an interstitial H, by 0.08. None of those guests had a lone pair.", "segregation_energy_on_the_site_nearest_the_fault's_middle_eV": {"r2SCAN": 0.008, "HSE06": 0.009, "PBEsol": 0.008}, "agreement": "Every method is within 0.01 of zero.", "lowest_site_near_the_fault": {"height_ang": -2.05, "segregation_energy_eV": {"r2SCAN": 0.005, "HSE06": 0.003, "PBEsol": 0.003}}, "sites": [{"height_ang": 1.23, "segregation_energy_eV": {"r2SCAN": 0.008, "HSE06": 0.009, "PBEsol": 0.008}, "r2SCAN": {"without_the_guest": {"stacking": "hexagonal", "neighbours_ang": "3 Zn at 2.454, 1 Zn at 2.459", "bader_charge_e": -0.84}, "neighbours_ang": "3 Zn at 2.505, 1 Zn at 2.512", "move_off_the_site_ang": 0.0, "bader_charge_e": -0.51, "gap_on_a_mesh_that_misses_the_band_edges_eV": 1.77}}, {"height_ang": -2.05, "segregation_energy_eV": {"r2SCAN": 0.005, "HSE06": 0.003, "PBEsol": 0.003}, "r2SCAN": {"without_the_guest": {"stacking": "cubic", "neighbours_ang": "4 Zn at 2.455", "bader_charge_e": -0.84}, "neighbours_ang": "4 Zn at 2.506", "move_off_the_site_ang": 0.01, "bader_charge_e": -0.52, "gap_on_a_mesh_that_misses_the_band_edges_eV": 1.77}}, {"height_ang": 4.5, "segregation_energy_eV": {"r2SCAN": 0.006}, "r2SCAN": {"without_the_guest": {"stacking": "cubic", "neighbours_ang": "4 Zn at 2.454", "bader_charge_e": -0.84}, "neighbours_ang": "4 Zn at 2.504", "move_off_the_site_ang": 0.01, "bader_charge_e": -0.51, "gap_on_a_mesh_that_misses_the_band_edges_eV": 1.78}}, {"height_ang": -5.32, "segregation_energy_eV": {"r2SCAN": 0.0}, "r2SCAN": {"without_the_guest": {"stacking": "cubic", "neighbours_ang": "4 Zn at 2.454", "bader_charge_e": -0.84}, "neighbours_ang": "4 Zn at 2.505", "move_off_the_site_ang": 0.0, "bader_charge_e": -0.51, "gap_on_a_mesh_that_misses_the_band_edges_eV": 1.78}}, {"height_ang": 7.77, "role": "the reference", "stands_at_eV": 0.006, "r2SCAN": {"without_the_guest": {"stacking": "cubic", "neighbours_ang": "4 Zn at 2.454", "bader_charge_e": -0.84}, "neighbours_ang": "4 Zn at 2.504", "move_off_the_site_ang": 0.0, "bader_charge_e": -0.51, "gap_on_a_mesh_that_misses_the_band_edges_eV": 1.78}}], "clean_fault_r2SCAN": {"energy_mJ_per_m2": 9.2, "expansion_along_the_normal_ang": 0.012, "volume_for_each_site_ang3": 22.76}, "perfect_crystal_r2SCAN": {"space_group": "F-43m (216)", "unstrained_cell_to_which_the_indices_refer": {"a_ang": 5.667, "b_ang": 5.667, "c_ang": 5.667, "alpha": 90.0, "beta": 90.0, "gamma": 90.0}, "bulk_modulus_at_fixed_shape_and_sites_GPa": 65, "unstrained_gap_eV": 1.88}, "structures_r2SCAN": {"about": "The atoms are those nearest the guest, in Å from it, with z along the fault's normal.", "cell_ang": [[12.021, -6.94, 0.0], [0.0, 13.88, 0.0], [0.0, 0.0, 32.739]], "at_a_height_of_1.23_ang": ["Sb 0.000 0.000 0.000", "Zn 2.044 1.180 0.839", "Zn -0.001 -2.360 0.839", "Zn -2.044 1.180 0.839", "Zn 0.000 0.000 -2.512", "Se 2.016 -3.525 -0.001", "Se 2.045 3.508 -0.001", "Se 4.061 0.017 -0.001", "Se -2.016 -3.525 -0.001", "Se -4.061 0.017 -0.001", "Se -2.045 3.508 -0.001", "Se 2.040 1.178 3.321", "Se 0.000 -2.356 3.321", "Se -2.040 1.178 3.321", "Se 2.024 1.169 -3.349", "Se 0.000 -2.337 -3.349", "Se -2.024 1.169 -3.350"], "at_the_reference": ["Sb 0.000 0.000 0.000", "Zn 2.045 1.181 0.831", "Zn -0.001 -2.362 0.831", "Zn -2.046 1.180 0.831", "Zn 0.000 0.000 -2.506", "Se 2.039 3.512 0.002", "Se 2.021 -3.521 0.001", "Se -2.039 3.511 0.002", "Se 4.061 0.009 0.002", "Se -2.022 -3.522 0.001", "Se -4.061 0.009 0.002", "Se 2.040 1.178 3.317", "Se 0.000 -2.356 3.317", "Se -2.041 1.177 3.317", "Se 0.000 2.340 -3.331", "Se -2.027 -1.170 -3.331", "Se 2.026 -1.170 -3.331"]}, "run_times": ["r²SCAN relaxation of the perfect crystal, in the DFT code (2 atoms): 9 s on 8 vCPUs (AMD EPYC).", "r²SCAN relaxation of a fault, with single points of it and of the perfect crystal, in the DFT code, 2 runs (20 to 44 atoms): 309 to 900 s each on 16 vCPUs (Intel Xeon).", "a search of a guest's sites and forms on the learned potential PET-MAD (240 atoms): 75 s on 16 vCPUs (Intel Xeon).", "r²SCAN runs of the wide cell without a guest, in the DFT code, 2 runs (240 atoms): 52 to 770 s each on 16 vCPUs (AMD EPYC, Intel Xeon).", "r²SCAN relaxation and single point of a guest at one site, in the DFT code, 5 runs (240 atoms): 1,210 to 3,553 s each on 16 vCPUs (AMD EPYC, Intel Xeon).", "HSE06 single points on r²SCAN's structures, in the DFT code (240 atoms): 97 s on one H100.", "PBEsol search for the perfect crystal's volume, in the DFT code (2 atoms): 4 s on 8 vCPUs (AMD EPYC).", "PBEsol single points on r²SCAN's structures, in the DFT code, 3 runs (240 atoms): 443 to 492 s each on 16 vCPUs (AMD EPYC 9755, Intel Xeon)."]}